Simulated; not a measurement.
{"title": "Ordered monolayers of R–COOH (R = 1H,1H,2H,2H-perfluorodecyl) on bare tetragonal SrTiO₃(001), SrO-ended", "method": "Plane-wave PAW DFT in VASP 6.6.1, at 0 K with no vibrations. rev-vdW-DF2 relaxed the structures, and r²SCAN+rVV10, optB88-vdW and BEEF-vdW are single points on those. The three vdW-DFs use VASP's recommended PAW datasets at 500 eV, and r²SCAN+rVV10 harder ones at 600 eV. The single points have real-space projectors, a dipole correction and on a metal a finer mesh of k-points than the relaxations. Smearing is Gaussian, of 0.15 eV on a metal and otherwise 0.03, and energies are extrapolated to none. At each density, rigid molecules with extended chains were packed from random starts, the learned potential PET-MAD-S with D3 relaxed and varied the best of those, and DFT relaxed the lowest few. The free molecule is the lowest of up to four conformers, with its chain extended. A second search on the potential began from the lowest arrangements of the heads and their protons that it had found with ethyl tails.", "known_errors": "This kind of calculation missed our marks against measured monolayers, each of which was compared at its measured density, or else at the one with the lowest energy per molecule. For 33 layers the change of work function was off by 0.5 to 0.6 eV (69 to 87%, by the functional), mostly too negative, which is about as poor as guessing one value. Only 8 of those were measured from a clean face, and there rev-vdW-DF2 was off by 0.4 eV (56%). The tilts of 22 were off by 23° (109%), mostly too large. The thicknesses of 13 were off by 18%, and the densities of 18 by 19%, both mostly too small. The energies are unchecked. A second, harder search of 55 random layers found a packing over 0.1 eV lower for 3 of them, by up to 0.3 eV (16%). It moved their changes of work function, which depend strongly on the packing, by about 0.14 eV (12%) on average, and by up to 1.6 eV. Finer k-points moved 16 layers' energies by at most 0.02 eV (0.3% on average). The layer is a perfect crystal with at most three molecules in its cell, on a flat face. So small a cell can space the heads unevenly, which overstates a layer's crowding. A real layer has disordered chains, domains and pinholes, and may rebuild the face, as thiolates do on Cu, Ag and Au by binding adatoms. The search started from the stated form of the head, with acidic protons free to move, so another form may be lower. No barrier to forming the layer, or to its falling apart, was calculated. The energies leave out the entropy that a gas loses on binding, and any solvent, so they don't by themselves say which density forms. ", "face": {"name": "bare tetragonal SrTiO₃(001), SrO-ended", "made": "The slab was cut from the bulk crystal, with 5 planes, of which the lowest 2 are held. Its back is bare and relaxed. It keeps the lattice constants of r²SCAN+rVV10, and was relaxed again in each layer's own cell.", "caveat": "This slab is the plain cut of the crystal's low-temperature form, and leaves out any reconstruction of the real face.", "known_error": "This slab is thin: with four more planes, one layer's change of work function grew by 0.29 eV (12%), and the energy moved by at most 0.05 eV (4%). "}, "molecule": {"formula": "C₁₁H₅F₁₇O₂", "smiles": "OC(=O)CCC(F)(F)C(F)(F)C(F)(F)C(F)(F)C(F)(F)C(F)(F)C(F)(F)C(F)(F)F", "R": "1H,1H,2H,2H-perfluorodecyl"}, "equation": "R–COOH → RCOO* + H*", "notation": "* marks what is on the face, and a negative energy is downhill from the clean face and the gas. The H* is on one of the face's anions. A tilt is from the face's normal, and the thickness runs from the clean face's highest atom to each molecule's highest, both other than H, and is averaged over the cell's molecules. The change of work function is that of the vacuum level over the face, against that under the slab. It leaves out band bending.", "layers": [{"molecules_per_nm²": 3.3, "area_per_molecule_Å²": 30.3, "molecules_in_the_cell": 1, "k_points": "3×3", "energy_of_the_equation_per_molecule_eV": {"rev-vdW-DF2": -2.75, "r²SCAN+rVV10": -3.23, "optB88-vdW": -3.46, "BEEF-vdW": -2.74}, "energy_per_area_in_rev-vdW-DF2_eV_per_nm²": -9.1, "change_of_work_function_eV": {"rev-vdW-DF2": 3.25, "r²SCAN+rVV10": 3.43, "optB88-vdW": 3.29, "BEEF-vdW": 3.36}, "tilt_of_each_tail_degrees": [40], "thickness_Å": 13.1, "gauche_bonds_within_the_cell's_tails": 0, "each_molecule's_bonds_to_the_face_Å": ["O–Sr 2.63, O–Sr 2.63, O–Sr 2.66, O–Sr 2.81"], "packings_relaxed_with_the_potential": 205, "DFT's_other_packings_above_it_eV_per_molecule": [0.01, 0.03]}, {"molecules_per_nm²": 2.2, "area_per_molecule_Å²": 45.4, "molecules_in_the_cell": 2, "k_points": "2×2", "energy_of_the_equation_per_molecule_eV": {"rev-vdW-DF2": -2.95, "r²SCAN+rVV10": -3.27, "optB88-vdW": -3.54, "BEEF-vdW": -3.05}, "energy_per_area_in_rev-vdW-DF2_eV_per_nm²": -6.5, "change_of_work_function_eV": {"rev-vdW-DF2": 1.6, "r²SCAN+rVV10": 1.74, "optB88-vdW": 1.61, "BEEF-vdW": 1.66}, "tilt_of_each_tail_degrees": [60, 56], "thickness_Å": 10.6, "gauche_bonds_within_the_cell's_tails": 1, "each_molecule's_bonds_to_the_face_Å": ["O–Sr 2.47, O–Sr 2.49, F–Sr 2.92", "O–Sr 2.47, O–Sr 2.48"], "packings_relaxed_with_the_potential": 413, "DFT's_other_packings_above_it_eV_per_molecule": [0.0, 0.05, 0.05, 0.05]}, {"molecules_per_nm²": 1.65, "area_per_molecule_Å²": 60.6, "molecules_in_the_cell": 1, "k_points": "3×2", "energy_of_the_equation_per_molecule_eV": {"rev-vdW-DF2": -3.13, "r²SCAN+rVV10": -3.53, "optB88-vdW": -3.78, "BEEF-vdW": -3.16}, "energy_per_area_in_rev-vdW-DF2_eV_per_nm²": -5.2, "change_of_work_function_eV": {"rev-vdW-DF2": 1.24, "r²SCAN+rVV10": 1.36, "optB88-vdW": 1.25, "BEEF-vdW": 1.26}, "tilt_of_each_tail_degrees": [69], "thickness_Å": 8.6, "gauche_bonds_within_the_cell's_tails": 1, "each_molecule's_bonds_to_the_face_Å": ["O–Sr 2.49, O–Sr 2.49, F–Sr 2.85"], "packings_relaxed_with_the_potential": 237, "DFT's_other_packings_above_it_eV_per_molecule": [0.03, 0.06]}], "between_the_densities": {"molecules_per_nm²_with_the_lowest_energy_per_molecule": {"rev-vdW-DF2": 1.65, "r²SCAN+rVV10": 1.65, "optB88-vdW": 1.65, "BEEF-vdW": 1.65}, "one_density_is_within_0.05_eV_of_the_lowest_in_every_method": true, "energy_of_each_added_molecule_eV": {"from 1.65 to 2.20 per nm²": {"rev-vdW-DF2": -2.4, "r²SCAN+rVV10": -2.5, "optB88-vdW": -2.8, "BEEF-vdW": -2.7}, "from 2.20 to 3.30 per nm²": {"rev-vdW-DF2": -2.4, "r²SCAN+rVV10": -3.2, "optB88-vdW": -3.3, "BEEF-vdW": -2.1}}, "note": "An added molecule's energy is a small difference between two layers, which magnifies their errors several times."}, "structure_of_one_layer": {"molecules_per_nm²": 3.3, "cell_Å": [[5.502, 0.0, 0.0], [0.0, 5.502, 0.0], [0.0, 0.0, 42.0]], "atoms_Å": ["Sr 2.75 0.00 1.19 held", "Sr 5.50 2.75 1.19 held", "O 5.50 0.00 1.00 held", "O 2.75 2.75 1.00 held", "Ti 2.75 2.75 2.92 held", "Ti 5.50 0.00 2.92 held", "O 1.31 1.44 2.95 held", "O 4.19 4.06 2.96 held", "O 4.06 1.31 2.96 held", "O 1.44 4.19 2.95 held", "Sr 5.50 2.75 4.96", "Sr 2.74 0.02 4.98", "O 2.76 2.65 4.96", "O 0.01 0.08 4.93", "Ti 5.51 0.01 7.01", "Ti 2.76 2.80 6.83", "O 4.05 4.18 6.80", "O 1.46 1.33 7.07", "O 1.33 4.04 6.80", "O 4.16 1.45 7.09", "Sr 2.76 0.14 8.97", "Sr 5.56 2.78 8.81", "O 5.51 -0.27 8.81", "O 2.69 3.13 9.06", "O 4.30 1.44 10.70", "C 5.40 0.95 11.14", "O 6.54 1.39 10.81", "C 5.27 -0.19 12.15", "C 6.59 -0.81 12.59", "C 6.40 -1.59 13.88", "F 5.53 -2.65 13.68", "F 5.84 -0.77 14.83", "C 7.72 -2.17 14.48", "F 8.19 -3.12 13.61", "F 8.62 -1.15 14.54", "C 7.59 -2.80 15.92", "F 7.10 -1.85 16.76", "F 6.70 -3.84 15.84", "C 8.92 -3.34 16.54", "F 9.42 -4.32 15.74", "F 9.81 -2.30 16.61", "C 8.76 -3.92 18.00", "F 8.26 -2.94 18.81", "F 7.87 -4.96 17.95", "C 10.08 -4.45 18.65", "F 10.58 -5.46 17.89", "F 10.98 -3.42 18.69", "C 9.91 -4.98 20.12", "F 9.44 -3.98 20.92", "F 9.02 -6.02 20.12", "C 11.22 -5.52 20.79", "F 11.74 -6.55 20.09", "F 10.90 -5.95 22.03", "F 12.14 -4.53 20.90", "H 4.58 -0.95 11.74", "H 4.75 0.25 13.02", "H 7.33 -0.01 12.77", "H 7.00 -1.50 11.83", "H 2.92 2.69 9.90"]}, "run_times": ["rev-vdW-DF2 relaxation of a molecule in VASP, with the learned potential PET-MAD-S choosing the steps, 2 runs (35 atoms): 858 to 1,319 s each on 32 vCPUs (AMD EPYC).", "single points of a molecule in VASP, in rev-vdW-DF2, optB88-vdW, BEEF-vdW (35 atoms): 770 s on 32 vCPUs (Intel Xeon).", "single points of a molecule in VASP, in r²SCAN+rVV10 (35 atoms): 726 s on 32 vCPUs (AMD EPYC).", "search over packings with the learned potential PET-MAD-S and D3, 12 runs (35 to 83 atoms): 246 to 728 s each on 16 vCPUs (AMD EPYC, Intel Xeon).", "rev-vdW-DF2 relaxation in VASP, with the learned potential PET-MAD-S choosing the steps, 13 runs (59 to 142 atoms): 327 to 7,604 s each on 32 vCPUs (AMD EPYC, Intel Xeon).", "rev-vdW-DF2 relaxation in VASP, with the learned potential PET-MAD-S choosing the steps, 4 runs (24 to 48 atoms): 624 to 1,363 s each on 16 vCPUs (AMD EPYC).", "single points in VASP, in rev-vdW-DF2, optB88-vdW, BEEF-vdW, 4 runs (59 to 142 atoms): 499 to 2,609 s each on 32 vCPUs (AMD EPYC, Intel Xeon).", "single points in VASP, in r²SCAN+rVV10, 6 runs (24 to 142 atoms): 403 to 5,595 s each on 32 vCPUs (AMD EPYC, Intel Xeon).", "single points in VASP, in rev-vdW-DF2, with spin, 3 runs (59 to 142 atoms): 550 to 2,320 s each on 32 vCPUs (AMD EPYC, Intel Xeon).", "single points in VASP, in rev-vdW-DF2, optB88-vdW, BEEF-vdW, 2 runs (24 to 48 atoms): 655 to 1,416 s each on 16 vCPUs (AMD EPYC).", "search over packings with the learned potential PET-MAD-S and D3, 6 runs (94 to 142 atoms): 755 to 1,832 s each on 32 vCPUs (AMD EPYC, Intel Xeon)."]}